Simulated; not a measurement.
{"formula": "Sn3PoS8", "space_group": "R-3m", "property": "band gap", "method": {"name": "HSE06, without phonons or spin–orbit coupling, but for the values that name the coupling", "program": "dft", "known_error": "In our tests on 150 semiconductors to which it gave 1 to 4 eV, HSE06 missed the measured gap by 0.3 eV on average, and was up to about 1 eV too narrow in ionic ones."}, "notes": ["HSE06's band edges were sought on its k-mesh, at points where the ground state's bands lie at or near their edges, and where its own levels pointed to a narrower gap. So a place that symmetry doesn't fix is usually taken from those bands, and is only rough.", "The change that spin–orbit coupling makes to the gap is from HSE06 made self-consistent with it.", "Coordinates of k are in the reciprocal axes of the conventional cell.", "The remaining notes are on the crystal's structure and ground state.", "Nearly all the compounds of Po from which the hull is built are copies of like elements' compounds, so a missing competing phase is likelier than usual."], "values": {"band_gap_eV": 1.44, "gap_type": "indirect", "valence_top_at": "near k = (0.29, 0.42, 0.5)", "conduction_bottom_at": "Γ", "least_direct_gap_eV": 2.13, "least_direct_gap_at": "Γ", "band_gap_with_spin_orbit_eV": 1.4, "least_direct_gap_with_spin_orbit_eV": 2.03}, "structure": {"cell": {"a": 7.46, "c": 18.07}, "sites": [["Sn", "9d", 0.5, 0, 0.5], ["Po", "3b", 0, 0, 0.5], ["S", "6c", 0, 0, 0.2468], ["S", "18h", 0.1583, 0.8417, 0.0838]], "relaxed_in": "r²SCAN+rVV10", "starting_structure": "a guess, made by putting other elements into another crystal's structure, with its cell estimated from like compounds, by learned potentials and a fit to DFT's volumes"}, "ground_state": {"method": "r²SCAN+rVV10", "program": "dft", "energy_above_hull_meV_per_atom": 10, "band_gap_eV": 0.97, "band_gap_with_spin_orbit_eV": 0.94, "magnetic_order": "none"}, "notes_on_the_results": {"notes": ["The remaining notes are on the crystal's structure and ground state.", "The crystal's relaxation began in space group C2/m with 12 atoms in the primitive cell, and ended within 0.03 Å of the higher symmetry of space group R-3m."]}, "run_times": {"this_property": ["HSE06 single point with band energies, 2 runs (12 atoms): 21 s (16 k-points, bands at 1 k-point) and 76 s (60 k-points, bands at 5 k-points) on 16 vCPUs (Intel Xeon).", "HSE06+SOC single point with band energies (12 atoms, 16 k-points, bands at 1 k-point): 3.3 min on 16 vCPUs (Intel Xeon).", "Together these used 79 vCPU-minutes."]}}